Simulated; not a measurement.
{"material": "R3m MoS₂(0001) on Fd-3m MgAl₂O₄(111)", "family": "junctions of semiconductors and insulators", "design": {"substrate": "MgAl2O4", "film": "MoS2 R3m", "fit": 1}, "method": "One abrupt interface between two stoichiometric slabs in vacuum, at 0 K, with the film strained to the substrate. Indices are on the axes of each space group's standard setting. Each crystal was relaxed beforehand in r²SCAN+rVV10 in VASP. The learned potential PET-MAD ranked its faces and endings, and with D3 chose the arrangement, and but for magnetic metals and some other magnets set the film's thinning and inner displacements and each slab's far face, which DFT holds as they are. r²SCAN+rVV10 in our DFT code (PAW, 480 eV, dipole correction) relaxed up to 6 Å on each side of the interface, and the same atoms of each slab alone, for up to three pairs of endings. The values are those of the pair with the highest work of separation less the cost of its two cuts, which is the potential's less what the bare slabs gain in DFT. Band edges are those of the unstrained bulk crystals in HSE06, plus any spin–orbit shift from r²SCAN in VASP, lined up by the atoms' potentials in each slab's middle, and followed to the interface along any field there.", "check_against_measurements": {"summary": "The valence offsets were compared with published measurements on 103 pairs, whatever face was measured, and the conduction offsets on 40, many of them derived from measured gaps. They were 0.91 and 0.93 eV off (root mean square). Half of the valence offsets were within 0.38 eV, but 19 missed by over 1 eV, and the worst by 3.9 eV. Sorted afterwards, those with a face that is said to be made neutral by a partly filled plane, or with a warning of a field, did no better than predicting no change, and those with a gap of over 6 eV were about 1.2 eV off. The work and the dipole are unchecked. About a fifth of the library was added after this comparison: most of its magnets, ordered alloys and semimetals, every crystal of over 24 atoms, and those with Pr, Nd or a noble gas.", "properties": {"valence offset": {"bar": "missed, with a mean error in a change of 0.92 eV, against a bar of 0.35 and 1.76 for predicting no change", "least_change_taken_as_resolved": "0.95 eV"}, "conduction offset": {"bar": "missed, with a mean error in a change of 0.70 eV, against a bar of 0.35 and 1.42 for predicting no change", "least_change_taken_as_resolved": "0.95 eV"}}}, "known_limit": "Our DFT code often warns that a k-mesh, which is shifted off Γ, lacks the crystal's symmetry. For 107 bulk crystals with that warning, the HSE06 gaps were within 0.1 eV of VASP's. Its effect on the slabs is untested.", "warnings": ["Nothing tests how far the two crystals would react in time, or whether this interface could be grown. Other faces, endings or oxygen contents can give very different values."], "caution": "Some of these results are doubtful; see the notes after them.", "substrate": {"formula": "MgAl2O4", "space_group": "Fd-3m", "lattice_lengths_A": [8.062, 8.062, 8.062], "face": "(111)", "cells_in_the_ending": 2, "outer_planes_before_relaxing": "Al, Mg₂ at 0.6 Å, O₈ at 1.3 Å, Al₆ at 2.3 Å", "on_the_relaxed_bare_face": "each element's outermost atom lies at a depth of 0.0 Å for Al, 0.3 Å for Mg and 0.6 Å for O", "hse06_gap_eV": 7.27, "r2scan_rvv10_gap_without_spin_orbit_coupling_eV": 6.22, "spin_orbit_coupling_included": false, "bare_ionisation_energy_eV": 5.28, "bare_electron_affinity_eV": -1.99}, "film": {"formula": "MoS2", "space_group": "R3m", "lattice_lengths_A": [3.178, 3.178, 18.608], "face": "(0001)", "cells_in_the_ending": 1, "outer_planes_before_relaxing": "S, Mo at 1.6 Å", "on_the_relaxed_bare_face": "each element's outermost atom lies at a depth of 0.0 Å for S and 1.5 Å for Mo", "note": "The lattice lengths are the unstrained crystal's, and the bare levels the strained film's.", "hse06_gap_eV": 1.41, "r2scan_rvv10_gap_without_spin_orbit_coupling_eV": 1.02, "spin_orbit_coupling_included": true, "bare_ionisation_energy_eV": 5.9, "bare_electron_affinity_eV": 4.49}, "fit": "6 cells of MoS₂(0001) on 2 of MgAl₂O₄(111), with [10-10] along [1-10], in 56.3 Å² and 184 atoms; the film is strained by +3.6% and +3.6% in the plane and −1.6% along its normal", "values": {"valence_offset_eV": 0.51, "conduction_offset_eV": -5.35, "work_of_separation_J_per_m2": 0.86, "shortest_distance_across_A": 2.32, "interface_dipole_eV": 1.14, "alignment": "straddling (type I), with the lower conduction edge in MoS₂ and the higher valence edge in MoS₂"}, "standard_errors": {}, "definitions": {"valence_offset_eV": "The film's valence edge less the substrate's.", "conduction_offset_eV": "The film's conduction edge less the substrate's.", "work_of_separation_J_per_m2": "The energy to part the interface into two relaxed slabs, with the film still strained.", "shortest_distance_across_A": "The shortest distance between an atom of the substrate and one of the film.", "interface_dipole_eV": "How far joining raises the film's levels against the substrate's, from where a common vacuum level puts them."}, "search": ["the learned potential PET-MAD, with D3's dispersion, relaxed 32 placings, and has a work of separation of 1.06 J/m² for this one", "MgAl₂O₄(111) is made neutral by a partly filled outer plane, and ends, before relaxing and in 2 cells of its face, in Al, Mg₂ at 0.6 Å, O₈ at 1.3 Å, Al₆ at 2.3 Å", "MoS₂ ends, before relaxing and in one cell of its face, in S, Mo at 1.6 Å"], "other_endings": [], "bonding": "shortest distance across 2.32 Å (S–Al, the film's atom first); contacts within 1.17 times their covalent radii and 0.7 Å of both atoms' shortest: S–Al 1.8 per nm² at 2.32 Å, S–Mg 3.6 per nm² at 2.62–2.65 Å", "structure": {"cell_A": [[-2.85, 4.937, 0.0], [-8.551, -4.937, 0.0], [0.0, 0.0, 56.0]], "symbols": "Al Mg Mg O O O O O O O O Al Al Al Al Al Al O O O O O O O O Mg Mg Al Al Mg Mg O O O O O O O O Al Al Al Al Al Al O O O O O O O O Mg Mg Al Al Mg Mg O O O O O O O O Al Al Al Al Al Al O O O O O O O O Mg Mg Al Al Mg Mg O O O O O O O O Al Al Al Al Al Al O O O O O O O O Mg Mg Al S Mo S S Mo S S Mo S S Mo S S Mo S S Mo S S Mo S S Mo S S Mo S S Mo S S Mo S S Mo S S Mo S S Mo S S Mo S S Mo S S Mo S S Mo S S Mo S S Mo S S Mo S S Mo S S Mo S S Mo S", "substrate_atoms": 112, "positions_from_the_learned_potential_A": [[-5.71, 3.28, 7.18], [-8.65, 1.59, 7.55], [-2.75, 1.71, 7.63], [-7.18, -2.41, 8.26], [-4.18, -2.41, 7.98], [-8.53, -0.07, 8.26], [-4.41, 2.51, 7.96], [-9.87, -2.41, 8.3], [-2.88, -0.14, 7.96], [-2.87, 4.93, 8.28], [-5.69, 0.01, 8.29], [-4.37, -0.79, 9.26], [-4.16, 4.18, 9.29], [-5.72, 1.55, 9.26], [-9.93, -0.8, 9.16], [-7.17, -0.85, 9.13], [-8.51, -3.26, 9.16], [-2.85, -1.64, 10.05], [-8.52, -1.63, 10.23], [-6.94, 0.78, 10.4], [-7.32, -4.22, 10.38], [-5.65, -1.46, 10.4], [-1.31, 0.7, 10.39], [-4.38, 0.76, 10.33], [-2.9, 3.45, 10.39], [-8.59, 1.62, 10.96], [-2.81, 1.67, 11.01], [-8.54, -4.93, 11.57], [-5.72, -0.01, 11.59], [-5.7, 3.29, 12.08], [-8.55, -1.65, 12.13], [-4.43, -0.73, 12.81], [-1.27, -0.73, 12.81], [-5.7, 1.47, 12.81], [-10.13, -0.73, 12.81], [-6.97, -0.73, 12.81], [-8.55, -3.47, 12.81], [-5.7, -3.29, 12.93], [-2.85, 1.65, 12.93], [-1.43, 0.82, 13.91], [-7.13, -4.11, 13.91], [-2.85, 3.29, 13.91], [-7.13, 0.82, 13.91], [-4.28, 0.82, 13.91], [-5.7, -1.65, 13.91], [-0.0, -0.0, 14.89], [-5.7, -0.0, 14.89], [-4.12, 2.38, 15.01], [-4.43, -2.56, 15.01], [-2.85, 0.18, 15.01], [-6.97, -2.56, 15.01], [-1.58, 2.38, 15.01], [-8.55, 0.18, 15.01], [-2.85, -1.65, 15.65], [-8.55, -1.65, 15.65], [-5.7, -3.29, 16.24], [-2.85, 1.65, 16.24], [-0.0, -0.0, 16.82], [-5.7, -0.0, 16.82], [-1.58, 0.91, 17.46], [-6.97, -4.03, 17.46], [-2.85, 3.11, 17.46], [-7.28, 0.91, 17.46], [-4.12, 0.91, 17.46], [-5.7, -1.82, 17.46], [-2.85, -1.65, 17.59], [-8.55, -1.65, 17.59], [-7.13, -2.47, 18.56], [-4.28, -2.47, 18.56], [-8.55, 0.0, 18.56], [-4.28, 2.47, 18.56], [-1.43, 2.47, 18.56], [-2.85, -0.0, 18.56], [-5.7, -3.29, 19.54], [-2.85, 1.65, 19.54], [-9.82, -0.91, 19.66], [-1.58, -0.91, 19.66], [-8.55, -3.11, 19.66], [-4.12, -0.91, 19.66], [-7.28, -0.91, 19.66], [-5.7, 1.82, 19.66], [-11.4, 0.0, 20.37], [-5.7, -0.0, 20.39], [-2.83, -1.64, 20.9], [-8.56, -1.65, 20.92], [-8.59, 1.62, 21.48], [-2.81, 1.67, 21.52], [-7.25, -2.35, 22.08], [-7.01, 2.54, 22.11], [-8.51, -0.17, 22.08], [-4.46, 2.52, 22.08], [-9.79, -2.36, 22.1], [-2.89, -0.18, 22.08], [-2.87, 4.92, 22.26], [-5.7, -0.0, 22.37], [-4.2, -0.85, 23.2], [-4.24, 4.13, 23.36], [-5.69, 1.72, 23.2], [-10.01, -0.83, 23.34], [-7.22, -0.88, 23.18], [-8.58, -3.32, 23.34], [-5.72, 3.28, 24.18], [-8.53, -1.63, 24.19], [-6.99, 0.77, 24.44], [-7.21, -4.16, 24.2], [-5.68, -1.5, 24.43], [-1.36, 0.76, 24.23], [-4.4, 0.75, 24.43], [-2.86, 3.37, 24.24], [-5.78, -3.34, 24.91], [-2.78, 1.68, 24.92], [-5.7, 0.0, 25.28], [-8.56, -1.67, 48.82], [-9.51, -0.03, 47.3], [-8.56, -1.67, 45.78], [-6.65, -1.67, 42.76], [-7.6, -0.03, 41.24], [-6.66, -1.67, 39.71], [-7.6, -0.03, 36.66], [-8.55, -1.67, 35.13], [-7.61, -0.03, 33.61], [-8.56, -1.68, 30.62], [-9.52, -0.06, 29.08], [-8.57, -1.68, 27.54], [-2.86, 1.62, 48.82], [-3.81, 3.27, 47.3], [-2.86, 1.62, 45.78], [-0.95, 1.62, 42.76], [-1.9, 3.26, 41.24], [-0.96, 1.62, 39.71], [-1.9, 3.26, 36.66], [-2.85, 1.62, 35.13], [-1.91, 3.27, 33.61], [-2.84, 1.62, 30.6], [-3.81, 3.28, 29.08], [-2.83, 1.63, 27.59], [-2.86, 4.91, 48.82], [-0.96, 1.62, 47.3], [-2.86, 4.91, 45.78], [-9.51, -0.03, 42.76], [-7.6, -3.32, 41.24], [-9.51, -0.03, 39.71], [-7.6, -3.32, 36.66], [-2.85, 4.91, 35.13], [-7.61, -3.32, 33.61], [-2.85, 4.91, 30.62], [-9.48, -3.32, 29.08], [-2.85, 4.91, 27.54], [-5.71, -0.03, 48.82], [-6.66, 1.62, 47.3], [-5.71, -0.02, 45.78], [-3.8, -0.03, 42.76], [-4.75, 1.62, 41.24], [-3.81, -0.03, 39.71], [-4.75, 1.62, 36.66], [-5.7, -0.03, 35.13], [-4.76, 1.62, 33.61], [-5.71, -0.02, 30.57], [-6.65, 1.67, 29.08], [-5.71, -0.02, 27.61], [-5.71, 3.27, 48.82], [-3.81, -0.03, 47.3], [-5.71, 3.27, 45.78], [-3.8, 3.26, 42.76], [-1.9, -0.03, 41.24], [-3.81, 3.27, 39.71], [-1.9, -0.03, 36.66], [-5.7, 3.26, 35.13], [-1.91, -0.03, 33.61], [-5.7, 3.28, 30.62], [-3.76, -0.04, 29.08], [-5.68, 3.28, 27.54], [-8.56, 1.62, 48.82], [-6.66, -1.67, 47.3], [-8.56, 1.62, 45.78], [-6.65, 1.62, 42.76], [-4.75, -1.67, 41.24], [-6.66, 1.62, 39.71], [-4.75, -1.67, 36.66], [-8.55, 1.62, 35.13], [-4.76, -1.67, 33.61], [-8.57, 1.63, 30.59], [-6.7, -1.69, 29.07], [-8.57, 1.61, 27.58]], "relaxed_positions_A": [[-5.71, 3.28, 7.18], [-8.65, 1.59, 7.55], [-2.75, 1.71, 7.63], [-7.18, -2.41, 8.26], [-4.18, -2.41, 7.98], [-8.53, -0.07, 8.26], [-4.41, 2.51, 7.96], [-9.87, -2.41, 8.3], [-2.88, -0.14, 7.96], [-2.87, 4.93, 8.28], [-5.69, 0.01, 8.29], [-4.37, -0.79, 9.26], [-4.16, 4.18, 9.29], [-5.72, 1.55, 9.26], [-9.93, -0.8, 9.16], [-7.17, -0.85, 9.13], [-8.51, -3.26, 9.16], [-2.85, -1.64, 10.05], [-8.52, -1.63, 10.23], [-6.94, 0.78, 10.4], [-7.32, -4.22, 10.38], [-5.65, -1.46, 10.4], [-1.31, 0.7, 10.39], [-4.38, 0.76, 10.33], [-2.9, 3.45, 10.39], [-8.59, 1.62, 10.96], [-2.81, 1.67, 11.01], [-8.54, -4.93, 11.57], [-5.72, -0.01, 11.59], [-5.7, 3.29, 12.08], [-8.55, -1.65, 12.13], [-4.43, -0.73, 12.81], [-1.27, -0.73, 12.81], [-5.7, 1.47, 12.81], [-10.13, -0.73, 12.81], [-6.97, -0.73, 12.81], [-8.55, -3.47, 12.81], [-5.7, -3.29, 12.93], [-2.85, 1.65, 12.93], [-1.43, 0.82, 13.91], [-7.13, -4.11, 13.91], [-2.85, 3.29, 13.91], [-7.13, 0.82, 13.91], [-4.28, 0.82, 13.91], [-5.7, -1.65, 13.91], [0.0, 0.0, 14.89], [-5.7, 0.0, 14.89], [-4.12, 2.38, 15.01], [-4.43, -2.56, 15.01], [-2.85, 0.18, 15.01], [-6.97, -2.56, 15.01], [-1.58, 2.38, 15.01], [-8.55, 0.18, 15.01], [-2.85, -1.65, 15.65], [-8.55, -1.65, 15.65], [-5.7, -3.29, 16.24], [-2.85, 1.65, 16.24], [0.0, 0.0, 16.82], [-5.7, 0.0, 16.82], [-1.58, 0.91, 17.46], [-6.97, -4.03, 17.46], [-2.85, 3.11, 17.46], [-7.28, 0.91, 17.46], [-4.12, 0.91, 17.46], [-5.7, -1.82, 17.46], [-2.85, -1.65, 17.59], [-8.55, -1.65, 17.59], [-7.13, -2.47, 18.56], [-4.28, -2.47, 18.56], [-8.55, 0.0, 18.56], [-4.28, 2.47, 18.56], [-1.43, 2.47, 18.56], [-2.85, 0.0, 18.56], [-5.7, -3.29, 19.54], [-2.85, 1.65, 19.54], [-9.82, -0.91, 19.66], [-1.58, -0.91, 19.66], [-8.55, -3.11, 19.66], [-4.12, -0.91, 19.66], [-7.28, -0.91, 19.66], [-5.7, 1.82, 19.66], [-11.4, 0.0, 20.34], [-5.7, -0.0, 20.35], [-2.83, -1.64, 20.87], [-8.57, -1.65, 20.9], [-8.58, 1.63, 21.45], [-2.82, 1.67, 21.49], [-7.26, -2.36, 22.11], [-7.01, 2.54, 22.13], [-8.52, -0.17, 22.11], [-4.44, 2.53, 22.1], [-9.8, -2.37, 22.12], [-2.88, -0.18, 22.1], [-2.86, 4.93, 22.25], [-5.7, -0.0, 22.37], [-4.2, -0.85, 23.2], [-4.25, 4.13, 23.31], [-5.69, 1.73, 23.2], [-10.0, -0.83, 23.31], [-7.21, -0.87, 23.19], [-8.57, -3.31, 23.31], [-5.72, 3.28, 24.19], [-8.53, -1.63, 24.21], [-6.99, 0.76, 24.44], [-7.23, -4.18, 24.23], [-5.68, -1.5, 24.43], [-1.35, 0.76, 24.25], [-4.39, 0.76, 24.44], [-2.86, 3.39, 24.25], [-5.77, -3.33, 24.88], [-2.79, 1.68, 24.91], [-5.69, 0.0, 25.26], [-8.56, -1.67, 48.78], [-9.51, -0.02, 47.26], [-8.56, -1.66, 45.73], [-6.65, -1.67, 42.72], [-7.6, -0.02, 41.19], [-6.65, -1.67, 39.67], [-7.6, -0.02, 36.62], [-8.55, -1.67, 35.09], [-7.6, -0.02, 33.57], [-8.57, -1.68, 30.55], [-9.52, -0.05, 29.02], [-8.57, -1.68, 27.48], [-2.85, 1.62, 48.78], [-3.8, 3.27, 47.26], [-2.86, 1.63, 45.73], [-0.95, 1.62, 42.72], [-1.9, 3.27, 41.19], [-0.95, 1.62, 39.67], [-1.9, 3.27, 36.62], [-2.85, 1.62, 35.09], [-1.9, 3.27, 33.57], [-2.83, 1.63, 30.53], [-3.81, 3.29, 29.02], [-2.84, 1.63, 27.53], [-2.85, 4.92, 48.78], [-0.95, 1.62, 47.26], [-2.86, 4.92, 45.73], [-9.5, -0.02, 42.72], [-7.6, -3.31, 41.19], [-9.5, -0.02, 39.67], [-7.6, -3.32, 36.62], [-2.85, 4.91, 35.09], [-7.6, -3.31, 33.57], [-2.85, 4.91, 30.54], [-9.47, -3.32, 29.02], [-2.85, 4.91, 27.47], [-5.71, -0.02, 48.78], [-6.66, 1.62, 47.26], [-5.71, -0.02, 45.73], [-3.8, -0.02, 42.72], [-4.75, 1.62, 41.19], [-3.8, -0.02, 39.67], [-4.75, 1.62, 36.62], [-5.7, -0.02, 35.09], [-4.75, 1.62, 33.57], [-5.71, -0.02, 30.52], [-6.66, 1.68, 29.03], [-5.71, -0.01, 27.57], [-5.71, 3.27, 48.78], [-3.8, -0.02, 47.26], [-5.71, 3.27, 45.73], [-3.8, 3.27, 42.72], [-1.9, -0.02, 41.19], [-3.8, 3.27, 39.67], [-1.9, -0.02, 36.62], [-5.7, 3.27, 35.09], [-1.9, -0.02, 33.57], [-5.69, 3.28, 30.56], [-3.76, -0.03, 29.03], [-5.69, 3.28, 27.49], [-8.56, 1.62, 48.78], [-6.66, -1.67, 47.26], [-8.56, 1.63, 45.73], [-6.65, 1.62, 42.72], [-4.75, -1.67, 41.19], [-6.65, 1.62, 39.67], [-4.75, -1.67, 36.62], [-8.55, 1.62, 35.09], [-4.75, -1.67, 33.57], [-8.57, 1.62, 30.54], [-6.7, -1.68, 29.03], [-8.57, 1.62, 27.53]], "largest_force_eV_per_A": 0.021}, "notes_on_the_results": {"warnings": ["Alone, the slab of MgAl₂O₄ carries a field, by which its bare levels were moved 0.40 eV.", "Alone, the slab of MgAl₂O₄ has states deep in its gap, as a face that isn't fully reconstructed does. Its bare levels, the dipole and the work may therefore be far from a real surface's, and so may the line-up where the crystals hardly bond.", "The joined cell has next to no gap in r²SCAN, so the offsets depend on how the states there are filled."]}, "run_times": ["structure search with the learned potential PET-MAD and D3 (184 atoms): 534 s on 16 vCPUs (AMD EPYC).", "r²SCAN+rVV10 potentials and edges of a bulk crystal in our DFT code, 2 runs (3 to 14 atoms): 4 to 9 s each on 16 vCPUs (AMD EPYC).", "HSE06 band edges of a bulk crystal in our DFT code, 2 runs (3 to 14 atoms): 11 to 17 s each on 16 vCPUs (AMD EPYC, Intel Xeon).", "r²SCAN+rVV10 relaxation of a slab in our DFT code, 3 runs (72 to 184 atoms): 89 to 884 s each on 16 vCPUs (Intel Xeon).", "r²SCAN+rVV10 single point of a slab in our DFT code, 3 runs (72 to 184 atoms): 29 to 370 s each on 16 vCPUs (AMD EPYC, Intel Xeon)."]}